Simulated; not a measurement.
{"material": "Fm-3m Pt(111) on R-3 SbI₃(0001)", "family": "metals on semiconductors and insulators", "design": {"substrate": "SbI3", "film": "Pt", "fit": 1}, "method": "One abrupt interface between two stoichiometric slabs in vacuum, at 0 K, with the film strained to the substrate. Indices are on the axes of each space group's standard setting. Each crystal was relaxed beforehand in r²SCAN+rVV10 in VASP. The learned potential PET-MAD ranked its faces and endings, and with D3 chose the arrangement, and but for magnetic metals and some other magnets set the film's thinning and inner displacements and each slab's far face, which DFT holds as they are. r²SCAN+rVV10 in our DFT code (PAW, 480 eV, dipole correction) relaxed up to 6 Å on each side of the interface, and the same atoms of each slab alone, for up to three pairs of endings. The values are those of the pair with the highest work of separation less the cost of its two cuts, which is the potential's less what the bare slabs gain in DFT. Band edges are those of the unstrained bulk crystals in HSE06, plus any spin–orbit shift from r²SCAN in VASP, lined up by the atoms' potentials in each slab's middle, and followed to the interface along any field there.", "check_against_measurements": {"summary": "The barriers were compared with published measurements on 249 pairs, whatever face was measured and with a pair's two barriers related by its measured gap, and were 0.45 eV off for electrons and 0.53 for holes (root mean square), with the largest misses on wide gaps. Their differences between two substrates under one metal beat predicting none, though for electrons only narrowly without the gaps of over 5 eV, but those between two metals on one substrate didn't: they were 0.44 eV off against 0.38, though 70% of those measured at 0.2 eV or more had the right sign. The works were compared with those of 62 pairs, mostly from liquid drops on ceramics or glass and then raised by 28% (the median by which the solid metals' calculated surface energies exceed their liquids' measured surface tensions), and were 0.76 J/m² too high on average, most of all on nitrides, SiC and diamond, and their differences were worse than predicting none (1.04 against 0.54 J/m²). The dipole is unchecked. Where two metals' barriers were calculated to differ by 0.65 eV or more, the measured difference was typically a third of that, so a ranking of metals is the calculation's, and may not hold in real contacts. The 25 electron barriers that were calculated at 0.6 eV or less, with 1.5 eV or more for holes, were 0.5 eV too low on average. About a fifth of the library was added after this comparison: most of its magnets, ordered alloys and semimetals, every crystal of over 24 atoms, and those with Pr, Nd or a noble gas. Eleven electron barriers with those metals, seven of them Cr's, were then 0.77 eV off, or 0.43 without Cr on BN, which was 2.2 eV too low. Three more were stopped unfinished.", "properties": {"electron barrier": {"bar": "missed, with an error in a change of substrate of 0.63 eV, against a bar of 0.40 and 1.31 for predicting no change", "least_change_taken_as_resolved": "0.65 eV"}, "hole barrier": {"bar": "missed, with an error in a change of substrate of 0.80 eV, against a bar of 0.40 and 1.71 for predicting no change", "least_change_taken_as_resolved": "0.8 eV"}}, "failed": {"a barrier's change between two metals on one substrate": "an error of 0.44 eV, against a bar of 0.40 and 0.38 for predicting no change", "work of separation": "an error in a change of 1.04 J/m², against a bar of 0.45 and 0.54 for predicting no change"}}, "known_limit": "Against measurements of liquid metals on crystals with a gap, this method's works of separation did worse than predicting no change. They are those of ideal, clean faces, and can be many times the measured ones, above all on diamond, SiC and nitrides. Our DFT code often warns that a k-mesh, which is shifted off Γ, lacks the crystal's symmetry. For 107 bulk crystals with that warning, the HSE06 gaps were within 0.1 eV of VASP's. Its effect on the slabs is untested.", "warnings": ["Nothing tests how far the two crystals would react in time, or whether this interface could be grown. Other faces, endings or oxygen contents can give very different values."], "substrate": {"formula": "SbI3", "space_group": "R-3", "lattice_lengths_A": [7.431, 7.431, 20.74], "face": "(0001)", "cells_in_the_ending": 1, "outer_planes_before_relaxing": "I₃, Sb₂ at 1.8 Å", "on_the_relaxed_bare_face": "each element's outermost atom lies at a depth of 0.0 Å for I and 1.8 Å for Sb", "hse06_gap_eV": 2.19, "r2scan_rvv10_gap_without_spin_orbit_coupling_eV": 2.27, "spin_orbit_coupling_included": true, "bare_ionisation_energy_eV": 6.25, "bare_electron_affinity_eV": 4.06}, "film": {"formula": "Pt", "space_group": "Fm-3m", "lattice_lengths_A": [3.935, 3.935, 3.935], "face": "(111)", "cells_in_the_ending": 1, "outer_planes_before_relaxing": "Pt, Pt at 2.3 Å", "note": "The lattice lengths are the unstrained crystal's, and the bare levels the strained film's.", "bare_work_function_eV": 5.83}, "fit": "7 cells of Pt(111) on 1 of SbI₃(0001), with [3-1-2] along [1-210], in 47.8 Å² and 66 atoms; the film is strained by +0.9% and +0.9% in the plane and −1.1% along its normal", "values": {"electron_barrier_eV": 0.62, "hole_barrier_eV": 1.57, "work_of_separation_J_per_m2": 0.8, "shortest_distance_across_A": 2.66, "interface_dipole_eV": 1.15}, "standard_errors": {}, "definitions": {"electron_barrier_eV": "The substrate's conduction edge less the Fermi level.", "hole_barrier_eV": "The Fermi level less the substrate's valence edge.", "work_of_separation_J_per_m2": "The energy to part the interface into two relaxed slabs, with the film still strained.", "shortest_distance_across_A": "The shortest distance between an atom of the substrate and one of the film.", "interface_dipole_eV": "How far joining raises the film's levels against the substrate's, from where a common vacuum level puts them."}, "search": ["the learned potential PET-MAD, with D3's dispersion, relaxed 32 placings, and has a work of separation of 0.80 J/m² for this one", "SbI₃ ends, before relaxing and in one cell of its face, in I₃, Sb₂ at 1.8 Å"], "other_endings": [], "bonding": "shortest distance across 2.66 Å (Pt–I, the film's atom first); contacts within 1.17 times their covalent radii and 0.7 Å of both atoms' shortest: Pt–I 10.5 per nm² at 2.66–3.15 Å", "structure": {"cell_A": [[7.431, 0.0, 0.0], [-3.716, 6.436, 0.0], [0.0, 0.0, 44.8]], "symbols": "I I I Sb Sb I I I I I I Sb Sb I I I I I I Sb Sb I I I Pt Pt Pt Pt Pt Pt Pt Pt Pt Pt Pt Pt Pt Pt Pt Pt Pt Pt Pt Pt Pt Pt Pt Pt Pt Pt Pt Pt Pt Pt Pt Pt Pt Pt Pt Pt Pt Pt Pt Pt Pt Pt", "substrate_atoms": 24, "positions_from_the_learned_potential_A": [[1.22, 2.16, 6.91], [-2.45, 4.31, 6.91], [1.24, 6.41, 6.91], [0.0, 4.29, 8.65], [0.01, 0.0, 8.69], [-1.21, 2.13, 10.44], [-1.26, 6.42, 10.44], [2.48, 4.32, 10.43], [4.92, 0.02, 13.77], [1.28, 2.16, 13.77], [4.95, 4.25, 13.77], [3.72, 2.15, 15.52], [-0.0, 4.29, 15.58], [-1.2, 6.41, 17.32], [2.44, 4.27, 17.32], [-1.24, 2.19, 17.32], [-2.43, 4.29, 20.56], [1.31, 6.33, 20.58], [1.2, 2.08, 20.58], [3.75, 6.35, 22.27], [3.72, 2.07, 22.29], [2.49, 4.17, 24.13], [6.17, 2.16, 24.05], [-1.11, 6.38, 24.15], [0.21, 4.32, 37.89], [1.8, 4.01, 35.63], [-1.38, 4.63, 33.41], [0.2, 4.32, 31.21], [1.8, 4.03, 29.0], [1.28, 5.57, 26.75], [4.99, 3.4, 37.89], [-0.85, 3.09, 35.63], [3.4, 3.71, 33.41], [4.97, 3.39, 31.16], [-0.86, 3.11, 28.97], [-1.37, 4.66, 26.72], [-0.32, 1.56, 37.89], [1.27, 1.26, 35.63], [5.52, 1.87, 33.41], [-0.32, 1.57, 31.19], [1.29, 1.26, 28.98], [0.75, 2.81, 26.76], [2.33, 2.48, 37.89], [3.93, 2.17, 35.63], [0.74, 2.79, 33.41], [2.34, 2.48, 31.18], [3.92, 2.18, 28.85], [3.4, 3.75, 26.63], [4.45, 0.64, 37.89], [6.05, 0.34, 35.63], [2.86, 0.95, 33.41], [4.45, 0.65, 31.17], [6.05, 0.37, 28.97], [5.56, 1.9, 26.63], [2.86, 5.24, 37.89], [4.46, 4.93, 35.63], [1.27, 5.55, 33.41], [2.86, 5.25, 31.19], [4.44, 4.92, 28.96], [0.21, 0.06, 26.76], [-1.92, 6.16, 37.89], [-0.32, 5.85, 35.63], [0.21, 0.03, 33.41], [-1.92, 6.15, 31.19], [-0.32, 5.86, 28.98], [2.88, 0.97, 26.62]], "relaxed_positions_A": [[1.22, 2.16, 6.91], [-2.45, 4.31, 6.91], [1.24, 6.41, 6.91], [0.0, 4.29, 8.65], [0.01, 0.0, 8.69], [-1.21, 2.13, 10.44], [-1.26, 6.42, 10.44], [2.48, 4.32, 10.43], [4.92, 0.02, 13.77], [1.28, 2.16, 13.77], [4.95, 4.25, 13.77], [3.72, 2.15, 15.52], [0.0, 4.29, 15.58], [-1.2, 6.41, 17.32], [2.44, 4.27, 17.32], [-1.24, 2.19, 17.32], [-2.43, 4.34, 20.55], [1.32, 6.31, 20.59], [1.18, 2.09, 20.58], [3.74, 6.35, 22.28], [3.7, 2.08, 22.38], [2.44, 4.17, 24.18], [6.18, 2.2, 24.09], [-1.1, 6.36, 24.19], [0.21, 4.33, 37.9], [1.81, 4.02, 35.64], [-1.38, 4.63, 33.42], [0.21, 4.33, 31.23], [1.81, 4.04, 29.01], [1.27, 5.57, 26.75], [4.99, 3.41, 37.9], [-0.85, 3.1, 35.64], [3.4, 3.72, 33.42], [4.97, 3.4, 31.18], [-0.85, 3.11, 29.0], [-1.38, 4.64, 26.73], [-0.32, 1.57, 37.9], [1.28, 1.26, 35.64], [5.52, 1.88, 33.42], [-0.31, 1.58, 31.21], [1.29, 1.27, 29.01], [0.74, 2.81, 26.76], [2.33, 2.49, 37.9], [3.93, 2.18, 35.64], [0.75, 2.8, 33.42], [2.35, 2.49, 31.2], [3.92, 2.18, 28.9], [3.39, 3.75, 26.66], [4.46, 0.65, 37.9], [6.05, 0.34, 35.64], [2.87, 0.96, 33.42], [4.45, 0.66, 31.19], [6.05, 0.37, 29.0], [5.54, 1.89, 26.65], [2.87, 5.25, 37.9], [4.46, 4.94, 35.64], [1.28, 5.55, 33.42], [2.86, 5.26, 31.21], [4.45, 4.93, 28.99], [0.21, 0.05, 26.78], [-1.91, 6.17, 37.9], [-0.32, 5.86, 35.64], [0.21, 0.04, 33.42], [-1.92, 6.16, 31.21], [-0.33, 5.86, 29.0], [2.86, 0.97, 26.67]], "largest_force_eV_per_A": 0.019}, "run_times": ["structure search with the learned potential PET-MAD and D3 (66 atoms): 100 s on 16 vCPUs (AMD EPYC).", "r²SCAN+rVV10 potentials and edges of a bulk crystal in our DFT code (8 atoms): 7 s on 16 vCPUs (AMD EPYC).", "HSE06 band edges of a bulk crystal in our DFT code (8 atoms): 41 s on 16 vCPUs (Intel Xeon).", "r²SCAN+rVV10 relaxation of a slab in our DFT code, 3 runs (24 to 66 atoms): 43 to 258 s each on 16 vCPUs (AMD EPYC).", "r²SCAN+rVV10 single point of a slab in our DFT code, 3 runs (24 to 66 atoms): 59 to 255 s each on 16 vCPUs (AMD EPYC)."]}